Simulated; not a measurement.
{"formula": "RbCu2AuS2", "space_group": "C2/m", "property": "Bader charges", "method": {"name": "r²SCAN+rVV10, with Bader's analysis of the density", "program": "our DFT code", "known_error": "In our tests on over 100 crystals, our DFT code's and VASP's mean charges of an element differed by 0.01 e in the median, and by about 0.3 e at most, in perchlorates, where our DFT code's match a calculation with all the electrons."}, "notes": ["A Bader charge is not an oxidation state: in a salt it's usually smaller, and in an alloy it also counts how the atoms share the space.", "Our own script averages the atoms' charges, and gives any maximum of the density on a bond between two like atoms of a non-metal or metalloid to those atoms.", "The values leave out spin–orbit coupling.", "The remaining notes are on the crystal's structure and ground state.", "r²SCAN+rVV10 puts Cu's and Ag's filled d levels too high, so such a compound's gap is typically 0.6 to 1.1 eV too narrow, and can close."], "structure": {"cell": {"a": 9.725, "b": 5.238, "c": 5.763, "beta": 90.92}, "sites": [["Rb", "2a", 0, 0, 0], ["Cu", "4f", 0.25, 0.25, 0.5], ["Au", "2d", 0, 0.5, 0.5], ["S", "4i", 0.3228, 0, 0.7738]], "relaxed_in": "r²SCAN+rVV10", "starting_structure": "a guess, made by putting other elements into another crystal's structure, and relaxing or resizing it with learned potentials"}, "values": {"mean_charges_e": {"Rb": 0.84, "Cu": 0.36, "Au": -0.09, "S": -0.74}, "mean_basin_volumes_Å3": {"Rb": 27.2, "Cu": 17.5, "Au": 29.6, "S": 27.5}}, "ground_state": {"method": "r²SCAN+rVV10", "program": "our DFT code", "energy_above_hull_meV_per_atom": 39, "magnetic_order": "none"}, "run_times": {"this_property": ["Our DFT code, r²SCAN+rVV10 single point with Bader charges (6 atoms, 288 k-points): 15 s on 4 vCPUs (AMD EPYC)."]}}